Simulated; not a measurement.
{"material": "P6₃mc BeO(11-20) on P4₂/mnm TiO₂(100)", "family": "junctions of semiconductors and insulators", "design": {"substrate": "TiO2", "film": "BeO", "fit": 1}, "method": "One abrupt interface between two stoichiometric slabs in vacuum, at 0 K, with the film strained to the substrate. Each crystal was relaxed beforehand in r²SCAN+rVV10 in VASP. The learned potential PET-MAD ranked its faces and endings, and with D3 chose the arrangement, and but for a ferromagnet set the film's thinning and inner displacements and each slab's far face, which DFT holds as they are. r²SCAN+rVV10 in our DFT code (PAW, 480 eV, dipole correction) relaxed up to 6 Å on each side of the interface, and the same atoms of each slab alone, for up to three pairs of endings. The values are those of the pair with the highest work of separation less what its two cuts cost in the potential. Band edges are those of the unstrained bulk crystals in HSE06, plus any spin–orbit shift from r²SCAN in VASP, lined up by the atoms' potentials in each slab's middle, and followed to the interface along any field there.", "check_against_measurements": {"summary": "The valence offsets were compared with published measurements on 103 pairs, whatever face was measured, and the conduction offsets on 40, many of them derived from measured gaps. They were 0.91 and 0.93 eV off (root mean square). Half of the valence offsets were within 0.38 eV, but 19 missed by over 1 eV, and the worst by 3.9 eV. Sorted afterwards, those with a face that is said to be made neutral by a partly filled plane, or with a warning of a field, did no better than predicting no change, and those with a gap of over 6 eV were about 1.2 eV off. The work and the dipole are unchecked. About a fifth of the library was added after this comparison: most of its magnets, ordered alloys and semimetals, every crystal of over 24 atoms, and those with Pr, Nd or a noble gas.", "properties": {"valence offset": {"bar": "missed, with a mean error in a change of 0.92 eV, against a bar of 0.35 and 1.76 for predicting no change", "least_change_taken_as_resolved": "0.95 eV"}, "conduction offset": {"bar": "missed, with a mean error in a change of 0.70 eV, against a bar of 0.35 and 1.42 for predicting no change", "least_change_taken_as_resolved": "0.95 eV"}}}, "warnings": ["Nothing tests whether the two crystals would react, or whether this interface could be grown. Other faces, endings or oxygen contents can give very different values."], "caution": "Some of these results are doubtful; see the notes after them.", "substrate": {"formula": "TiO2", "space_group": "P4_2/mnm", "lattice_lengths_A": [4.587, 4.587, 2.957], "face": "(100)", "cells_in_the_ending": 1, "outer_planes_before_relaxing": "O, Ti at 0.9 Å, O at 1.8 Å, O at 2.3 Å", "hse06_gap_eV": 3.37, "spin_orbit_coupling_included": false, "bare_ionisation_energy_eV": 8.38, "bare_electron_affinity_eV": 5.0}, "film": {"formula": "BeO", "space_group": "P6_3mc", "lattice_lengths_A": [2.689, 2.689, 4.366], "face": "(11-20)", "cells_in_the_ending": 1, "outer_planes_before_relaxing": "Be₂O₂, Be₂O₂ at 1.3 Å, Be₂O₂ at 2.7 Å", "hse06_gap_eV": 9.59, "spin_orbit_coupling_included": false, "bare_ionisation_energy_eV": 8.55, "bare_electron_affinity_eV": -1.05}, "fit": "2 cells of BeO(11-20) on 3 of TiO₂(100), with [1-100] along [010], in 40.7 Å² and 168 atoms; the film is strained by +1.6% and −1.5% in the plane and +0.2% along its normal", "values": {"valence_offset_eV": -0.5, "conduction_offset_eV": 5.72, "work_of_separation_J_per_m2": 0.91, "shortest_distance_across_A": 1.56, "interface_dipole_eV": -0.33, "alignment": "straddling (type I), with the lower conduction edge in TiO₂ and the higher valence edge in TiO₂"}, "standard_errors": {}, "definitions": {"valence_offset_eV": "The film's valence edge less the substrate's.", "conduction_offset_eV": "The film's conduction edge less the substrate's.", "work_of_separation_J_per_m2": "The energy to part the interface into two relaxed slabs, with the film still strained.", "shortest_distance_across_A": "The shortest distance between an atom of the substrate and one of the film.", "interface_dipole_eV": "How far joining raises the film's levels against the substrate's, from where a common vacuum level puts them."}, "search": ["the learned potential PET-MAD, with D3's dispersion, relaxed 32 placings, and has a work of separation of 0.99 J/m² for this one", "TiO₂ ends, before relaxing and in one cell of its face, in O, Ti at 0.9 Å, O at 1.8 Å, O at 2.3 Å", "BeO ends, before relaxing and in one cell of its face, in Be₂O₂, Be₂O₂ at 1.3 Å, Be₂O₂ at 2.7 Å"], "other_endings": [], "bonding": "shortest distance across 1.56 Å (Be–O, the film's atom first); contacts within 1.17 times their covalent radii and 0.7 Å of both atoms' shortest: Be–O 7.4 per nm² at 1.56–1.63 Å, O–Ti 7.4 per nm² at 2.07–2.57 Å", "structure": {"cell_A": [[0.0, 4.587, 0.0], [-8.872, 0.0, 0.0], [0.0, 0.0, 48.0]], "symbols": "O Ti O O Ti O O Ti O O Ti O O Ti O O Ti O O Ti O O Ti O O Ti O O Ti O O Ti O O Ti O O Ti O O Ti O O Ti O O Ti O O Ti O O Ti O O Ti O O Ti O O Ti O O Ti O O Ti O O Ti O Be Be O O Be Be O O Be Be O O Be Be O O Be Be O O Be Be O O Be Be O O Be Be O O Be Be O O Be Be O O Be Be O O Be Be O O Be Be O O Be Be O O Be Be O O Be Be O O Be Be O O Be Be O O Be Be O O Be Be O O Be Be O O Be Be O O Be Be O O Be Be O O", "substrate_atoms": 72, "positions_from_the_learned_potential_A": [[-5.92, 1.71, 7.06], [-4.44, 2.21, 8.03], [-5.91, 3.41, 8.81], [-4.44, 1.0, 9.4], [-5.92, 4.55, 10.27], [-4.44, 3.74, 11.17], [-5.91, 1.45, 11.68], [-4.44, 2.29, 12.59], [-5.91, 3.19, 13.48], [-4.44, 0.9, 13.98], [-5.91, 0.0, 14.88], [-4.44, 3.69, 15.78], [-5.91, 1.4, 16.28], [-4.44, 2.29, 17.17], [-5.91, 3.19, 18.07], [-4.44, 0.9, 18.57], [-5.91, 0.0, 19.47], [-4.43, 3.72, 20.37], [-5.99, 1.43, 20.83], [-4.4, 2.24, 21.74], [-5.88, 3.17, 22.71], [-4.34, 0.67, 22.79], [-6.02, 0.13, 23.9], [-4.93, 1.2, 24.94], [-2.96, 1.71, 7.06], [-1.48, 2.21, 8.03], [-2.95, 3.41, 8.81], [-1.48, 1.0, 9.4], [-2.97, 4.55, 10.27], [-1.48, 3.74, 11.17], [-2.96, 1.45, 11.68], [-1.48, 2.29, 12.59], [-2.96, 3.19, 13.48], [-1.48, 0.9, 13.98], [-2.96, 0.0, 14.88], [-1.48, 3.69, 15.78], [-2.96, 1.4, 16.28], [-1.48, 2.29, 17.17], [-2.96, 3.19, 18.07], [-1.48, 0.9, 18.57], [-2.96, 0.0, 19.47], [-1.48, 3.75, 20.45], [-2.87, 1.47, 20.75], [-1.47, 2.27, 21.74], [-3.03, 2.78, 22.86], [-1.22, 1.23, 23.41], [-3.11, 1.2, 24.2], [-2.31, 4.26, 24.76], [-0.0, 1.71, 7.06], [-7.4, 2.21, 8.03], [-8.87, 3.41, 8.81], [-7.39, 1.0, 9.4], [-0.01, 4.55, 10.27], [-7.39, 3.74, 11.17], [-8.87, 1.45, 11.68], [-7.39, 2.29, 12.59], [0.0, 3.19, 13.48], [-7.39, 0.9, 13.98], [0.0, 0.0, 14.88], [-7.39, 3.69, 15.78], [0.0, 1.4, 16.28], [-7.39, 2.29, 17.17], [0.0, 3.19, 18.07], [-7.39, 0.9, 18.57], [0.0, 0.0, 19.47], [-7.41, 3.74, 20.39], [-0.01, 1.44, 20.9], [-7.34, 2.31, 21.77], [-0.06, 3.35, 22.74], [-7.41, 1.05, 23.17], [-0.28, 4.36, 24.18], [-7.41, 4.02, 24.92], [-6.68, 1.0, 40.76], [-4.46, 4.39, 40.76], [-5.17, 1.15, 40.94], [-2.95, 4.25, 40.94], [-6.8, 3.45, 39.67], [-4.58, 1.95, 39.67], [-5.13, 3.47, 39.64], [-2.92, 1.93, 39.64], [-6.8, 1.17, 38.27], [-4.58, 4.23, 38.27], [-5.13, 1.18, 38.28], [-2.91, 4.22, 38.28], [-6.8, 3.46, 36.95], [-4.58, 1.93, 36.95], [-5.13, 3.47, 36.95], [-2.91, 1.93, 36.95], [-6.8, 1.17, 35.6], [-4.58, 4.23, 35.6], [-5.13, 1.18, 35.6], [-2.91, 4.22, 35.6], [-6.8, 3.46, 34.25], [-4.58, 1.93, 34.25], [-5.13, 3.47, 34.25], [-2.91, 1.93, 34.25], [-6.8, 1.17, 32.9], [-4.58, 4.23, 32.9], [-5.13, 1.18, 32.9], [-2.91, 4.22, 32.9], [-6.8, 3.46, 31.56], [-4.58, 1.93, 31.56], [-5.13, 3.47, 31.56], [-2.91, 1.93, 31.56], [-6.79, 1.16, 30.23], [-4.58, 4.23, 30.21], [-5.13, 1.17, 30.23], [-2.91, 4.22, 30.2], [-6.79, 3.45, 28.9], [-4.58, 1.94, 28.88], [-5.12, 3.47, 28.88], [-2.91, 1.93, 28.84], [-6.78, 1.13, 27.55], [-4.6, 4.23, 27.47], [-5.12, 1.17, 27.57], [-2.9, 4.23, 27.47], [-6.79, 3.36, 26.26], [-4.65, 2.01, 26.26], [-5.21, 3.46, 26.23], [-2.92, 1.99, 26.09], [-2.25, 1.0, 40.76], [-0.03, 4.39, 40.76], [-0.74, 1.15, 40.94], [-7.39, 4.25, 40.94], [-2.36, 3.45, 39.67], [-0.15, 1.95, 39.67], [-0.7, 3.47, 39.64], [-7.35, 1.93, 39.64], [-2.36, 1.17, 38.27], [-0.14, 4.23, 38.27], [-0.69, 1.18, 38.28], [-7.35, 4.22, 38.28], [-2.36, 3.46, 36.95], [-0.14, 1.93, 36.95], [-0.7, 3.47, 36.95], [-7.35, 1.93, 36.95], [-2.36, 1.17, 35.6], [-0.14, 4.23, 35.6], [-0.7, 1.18, 35.6], [-7.35, 4.22, 35.6], [-2.36, 3.46, 34.25], [-0.14, 1.93, 34.25], [-0.7, 3.47, 34.25], [-7.35, 1.93, 34.25], [-2.36, 1.17, 32.9], [-0.14, 4.23, 32.9], [-0.7, 1.18, 32.9], [-7.35, 4.22, 32.9], [-2.36, 3.46, 31.56], [-0.14, 1.93, 31.56], [-0.7, 3.47, 31.56], [-7.35, 1.93, 31.56], [-2.37, 1.17, 30.2], [-0.14, 4.23, 30.21], [-0.7, 1.17, 30.22], [-7.35, 4.22, 30.23], [-2.37, 3.48, 28.84], [-0.14, 1.94, 28.92], [-0.7, 3.47, 28.86], [-7.36, 1.92, 28.91], [-2.38, 1.18, 27.46], [-0.11, 4.26, 27.53], [-0.72, 1.18, 27.52], [-7.36, 4.21, 27.59], [-2.28, 3.48, 26.15], [-8.84, 2.1, 26.51], [-0.64, 3.45, 26.17], [-7.38, 1.89, 26.31]], "relaxed_positions_A": [[-5.92, 1.71, 7.06], [-4.44, 2.21, 8.03], [-5.91, 3.41, 8.81], [-4.44, 1.0, 9.4], [-5.92, 4.55, 10.27], [-4.44, 3.74, 11.17], [-5.91, 1.45, 11.68], [-4.44, 2.29, 12.59], [-5.91, 3.19, 13.48], [-4.44, 0.9, 13.98], [-5.91, 0.0, 14.88], [-4.44, 3.69, 15.78], [-5.91, 1.4, 16.28], [-4.44, 2.29, 17.17], [-5.91, 3.19, 18.07], [-4.44, 0.9, 18.57], [-5.91, 0.0, 19.47], [-4.41, 3.71, 20.38], [-5.95, 1.45, 20.79], [-4.4, 2.21, 21.72], [-5.84, 3.17, 22.7], [-4.31, 0.65, 22.81], [-6.01, 0.06, 23.97], [-4.98, 1.26, 24.92], [-2.96, 1.71, 7.06], [-1.48, 2.21, 8.03], [-2.95, 3.41, 8.81], [-1.48, 1.0, 9.4], [-2.97, 4.55, 10.27], [-1.48, 3.74, 11.17], [-2.96, 1.45, 11.68], [-1.48, 2.29, 12.59], [-2.96, 3.19, 13.48], [-1.48, 0.9, 13.98], [-2.96, 0.0, 14.88], [-1.48, 3.69, 15.78], [-2.96, 1.4, 16.28], [-1.48, 2.29, 17.17], [-2.96, 3.19, 18.07], [-1.48, 0.9, 18.57], [-2.96, 0.0, 19.47], [-1.48, 3.71, 20.43], [-2.86, 1.44, 20.75], [-1.45, 2.3, 21.72], [-2.97, 2.73, 22.86], [-1.14, 1.23, 23.61], [-3.15, 1.22, 24.22], [-2.46, 4.21, 24.77], [-0.0, 1.71, 7.06], [-7.4, 2.21, 8.03], [-8.87, 3.41, 8.81], [-7.39, 1.0, 9.4], [-0.01, 4.55, 10.27], [-7.39, 3.74, 11.17], [-8.87, 1.45, 11.68], [-7.39, 2.29, 12.59], [0.0, 3.19, 13.48], [-7.39, 0.9, 13.98], [0.0, 0.0, 14.88], [-7.39, 3.69, 15.78], [0.0, 1.4, 16.28], [-7.39, 2.29, 17.17], [0.0, 3.19, 18.07], [-7.39, 0.9, 18.57], [0.0, 0.0, 19.47], [-7.4, 3.73, 20.37], [-0.01, 1.39, 20.93], [-7.34, 2.31, 21.8], [-0.08, 3.34, 22.7], [-7.22, 1.03, 23.07], [-0.46, 4.24, 24.25], [-7.55, 4.08, 24.91], [-6.78, 1.02, 40.79], [-4.56, 4.41, 40.79], [-5.27, 1.17, 40.97], [-3.05, 4.26, 40.97], [-6.9, 3.47, 39.7], [-4.68, 1.96, 39.7], [-5.23, 3.49, 39.67], [-3.01, 1.94, 39.67], [-6.89, 1.19, 38.3], [-4.67, 4.25, 38.3], [-5.22, 1.2, 38.31], [-3.01, 4.24, 38.31], [-6.89, 3.48, 36.97], [-4.67, 1.95, 36.97], [-5.23, 3.49, 36.97], [-3.01, 1.95, 36.97], [-6.89, 1.19, 35.63], [-4.67, 4.25, 35.63], [-5.23, 1.19, 35.63], [-3.01, 4.24, 35.63], [-6.89, 3.48, 34.28], [-4.67, 1.95, 34.28], [-5.23, 3.49, 34.28], [-3.01, 1.95, 34.28], [-6.89, 1.19, 32.93], [-4.67, 4.25, 32.93], [-5.23, 1.19, 32.93], [-3.01, 4.24, 32.93], [-6.89, 3.48, 31.58], [-4.67, 1.95, 31.58], [-5.23, 3.49, 31.58], [-3.01, 1.95, 31.58], [-6.89, 1.19, 30.25], [-4.68, 4.25, 30.23], [-5.22, 1.2, 30.24], [-3.01, 4.24, 30.23], [-6.89, 3.48, 28.91], [-4.68, 1.96, 28.89], [-5.22, 3.5, 28.88], [-3.01, 1.95, 28.86], [-6.88, 1.17, 27.55], [-4.71, 4.26, 27.47], [-5.22, 1.21, 27.57], [-3.01, 4.25, 27.49], [-6.92, 3.4, 26.26], [-4.74, 2.05, 26.25], [-5.32, 3.51, 26.18], [-3.01, 1.99, 26.13], [-2.34, 1.02, 40.79], [-0.12, 4.41, 40.79], [-0.83, 1.17, 40.97], [-7.48, 4.26, 40.97], [-2.46, 3.47, 39.7], [-0.24, 1.96, 39.7], [-0.79, 3.49, 39.67], [-7.45, 1.94, 39.67], [-2.45, 1.19, 38.3], [-0.23, 4.25, 38.3], [-0.79, 1.2, 38.31], [-7.44, 4.24, 38.31], [-2.45, 3.48, 36.97], [-0.24, 1.95, 36.97], [-0.79, 3.49, 36.97], [-7.44, 1.95, 36.97], [-2.45, 1.19, 35.63], [-0.24, 4.25, 35.63], [-0.79, 1.19, 35.63], [-7.44, 4.24, 35.63], [-2.45, 3.48, 34.28], [-0.24, 1.95, 34.28], [-0.79, 3.49, 34.28], [-7.44, 1.95, 34.28], [-2.45, 1.19, 32.93], [-0.24, 4.25, 32.93], [-0.79, 1.19, 32.93], [-7.44, 4.24, 32.93], [-2.45, 3.48, 31.58], [-0.24, 1.95, 31.58], [-0.79, 3.49, 31.58], [-7.44, 1.95, 31.58], [-2.47, 1.19, 30.23], [-0.24, 4.24, 30.24], [-0.8, 1.19, 30.24], [-7.45, 4.24, 30.25], [-2.47, 3.49, 28.87], [-0.23, 1.96, 28.94], [-0.79, 3.49, 28.89], [-7.45, 1.94, 28.93], [-2.49, 1.19, 27.49], [-0.21, 4.27, 27.56], [-0.81, 1.19, 27.54], [-7.46, 4.24, 27.6], [-2.41, 3.48, 26.19], [-8.95, 2.1, 26.51], [-0.76, 3.45, 26.21], [-7.48, 1.94, 26.32]], "largest_force_eV_per_A": 0.071}, "notes_on_the_results": {"warnings": ["The interface has rearranged, moving an atom of O in TiO₂ by 2.2 Å. The work includes that, and another search could end elsewhere."]}, "run_times": ["structure search with the learned potential PET-MAD and D3 (168 atoms): 475 s on 16 vCPUs (Intel Xeon).", "r²SCAN+rVV10 potentials and edges of a bulk crystal in our DFT code, 2 runs (4 to 6 atoms): 3 to 4 s each on 16 vCPUs (AMD EPYC).", "HSE06 band edges of a bulk crystal in our DFT code, 2 runs (4 to 6 atoms): 4 to 6 s each on 16 vCPUs (AMD EPYC).", "r²SCAN+rVV10 relaxation of a slab in our DFT code, 3 runs (72 to 168 atoms): 36 to 415 s each on 16 vCPUs (AMD EPYC, Intel Xeon).", "r²SCAN+rVV10 single point of a slab in our DFT code, 3 runs (72 to 168 atoms): 35 to 179 s each on 16 vCPUs (AMD EPYC)."]}